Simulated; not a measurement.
{"material": "Cmcm Fe₃Al₂Si₄(001) on R3m MoS₂(0001)", "family": "metals on semiconductors and insulators", "design": {"substrate": "MoS2 R3m", "film": "Fe3Al2Si4", "fit": 1}, "method": "One abrupt interface between two stoichiometric slabs in vacuum, at 0 K, with the film strained to the substrate. Indices are on the axes of each space group's standard setting. Each crystal was relaxed beforehand in r²SCAN+rVV10 in VASP. The learned potential PET-MAD ranked its faces and endings, and with D3 chose the arrangement, and but for magnetic metals and some other magnets set the film's thinning and inner displacements and each slab's far face, which DFT holds as they are. r²SCAN+rVV10 in our DFT code (PAW, 480 eV, dipole correction) relaxed up to 6 Å on each side of the interface, and the same atoms of each slab alone, for up to three pairs of endings. The values are those of the pair with the highest work of separation less the cost of its two cuts, which is the potential's less what the bare slabs gain in DFT. Band edges are those of the unstrained bulk crystals in HSE06, plus any spin–orbit shift from r²SCAN in VASP, lined up by the atoms' potentials in each slab's middle, and followed to the interface along any field there.", "check_against_measurements": {"summary": "The barriers were compared with published measurements on 249 pairs, whatever face was measured and with a pair's two barriers related by its measured gap, and were 0.45 eV off for electrons and 0.53 for holes (root mean square), with the largest misses on wide gaps. Their differences between two substrates under one metal beat predicting none, though for electrons only narrowly without the gaps of over 5 eV, but those between two metals on one substrate didn't: they were 0.44 eV off against 0.38, though 70% of those measured at 0.2 eV or more had the right sign. The works were compared with those of 62 pairs, mostly from liquid drops on ceramics or glass and then raised by 28% (the median by which the solid metals' calculated surface energies exceed their liquids' measured surface tensions), and were 0.76 J/m² too high on average, most of all on nitrides, SiC and diamond, and their differences were worse than predicting none (1.04 against 0.54 J/m²). The dipole is unchecked. Where two metals' barriers were calculated to differ by 0.65 eV or more, the measured difference was typically a third of that, so a ranking of metals is the calculation's, and may not hold in real contacts. The 25 electron barriers that were calculated at 0.6 eV or less, with 1.5 eV or more for holes, were 0.5 eV too low on average. About a fifth of the library was added after this comparison: most of its magnets, ordered alloys and semimetals, every crystal of over 24 atoms, and those with Pr, Nd or a noble gas. Eleven electron barriers with those metals, seven of them Cr's, were then 0.77 eV off, or 0.43 without Cr on BN, which was 2.2 eV too low. Three more were stopped unfinished.", "properties": {"electron barrier": {"bar": "missed, with an error in a change of substrate of 0.63 eV, against a bar of 0.40 and 1.31 for predicting no change", "least_change_taken_as_resolved": "0.65 eV"}, "hole barrier": {"bar": "missed, with an error in a change of substrate of 0.80 eV, against a bar of 0.40 and 1.71 for predicting no change", "least_change_taken_as_resolved": "0.8 eV"}}, "failed": {"a barrier's change between two metals on one substrate": "an error of 0.44 eV, against a bar of 0.40 and 0.38 for predicting no change", "work of separation": "an error in a change of 1.04 J/m², against a bar of 0.45 and 0.54 for predicting no change"}}, "known_limit": "Against measurements of liquid metals on crystals with a gap, this method's works of separation did worse than predicting no change. They are those of ideal, clean faces, and can be many times the measured ones, above all on diamond, SiC and nitrides. Our DFT code often warns that a k-mesh, which is shifted off Γ, lacks the crystal's symmetry. For 107 bulk crystals with that warning, the HSE06 gaps were within 0.1 eV of VASP's. Its effect on the slabs is untested.", "warnings": ["Nothing tests how far the two crystals would react in time, or whether this interface could be grown. Other faces, endings or oxygen contents can give very different values."], "substrate": {"formula": "MoS2", "space_group": "R3m", "lattice_lengths_A": [3.178, 3.178, 18.608], "face": "(0001)", "cells_in_the_ending": 1, "outer_planes_before_relaxing": "S, Mo at 1.6 Å", "on_the_relaxed_bare_face": "each element's outermost atom lies at a depth of 0.0 Å for S and 1.6 Å for Mo", "hse06_gap_eV": 1.41, "r2scan_rvv10_gap_without_spin_orbit_coupling_eV": 1.02, "spin_orbit_coupling_included": true, "bare_ionisation_energy_eV": 5.74, "bare_electron_affinity_eV": 4.33}, "film": {"formula": "Fe3Al2Si4", "space_group": "Cmcm", "lattice_lengths_A": [3.621, 12.104, 9.961], "face": "(001)", "cells_in_the_ending": 1, "outer_planes_before_relaxing": "FeAl, FeSi₂ at 1.4 Å, FeAl at 2.7 Å", "on_the_relaxed_bare_face": "each element's outermost atom lies at a depth of 0.0 Å for Al, 0.3 Å for Fe and 1.2 Å for Si", "note": "The lattice lengths are the unstrained crystal's, and the bare levels the strained film's.", "bare_work_function_eV": 4.04}, "fit": "4 cells of Fe₃Al₂Si₄(001) on 10 of MoS₂(0001), with [1-10] along [1-210], in 87.4 Å² and 228 atoms; the film is strained by +2.2% and −2.3% in the plane and +0.3% along its normal", "values": {"electron_barrier_eV": 0.56, "hole_barrier_eV": 0.85, "work_of_separation_J_per_m2": 1.38, "shortest_distance_across_A": 2.13, "interface_dipole_eV": -0.85}, "standard_errors": {}, "definitions": {"electron_barrier_eV": "The substrate's conduction edge less the Fermi level.", "hole_barrier_eV": "The Fermi level less the substrate's valence edge.", "work_of_separation_J_per_m2": "The energy to part the interface into two relaxed slabs, with the film still strained.", "shortest_distance_across_A": "The shortest distance between an atom of the substrate and one of the film.", "interface_dipole_eV": "How far joining raises the film's levels against the substrate's, from where a common vacuum level puts them."}, "search": ["the learned potential PET-MAD, with D3's dispersion, relaxed 48 placings of 3 pairs of endings, and has a work of separation of 1.60 J/m² for this one", "MoS₂ ends, before relaxing and in one cell of its face, in S, Mo at 1.6 Å", "Fe₃Al₂Si₄ ends, before relaxing and in one cell of its face, in FeAl, FeSi₂ at 1.4 Å, FeAl at 2.7 Å"], "other_endings": ["in the same DFT with Fe₃Al₂Si₄ ending in Si₂, FeAl at 1.3 Å, FeSi₂ at 2.6 Å, which ranks 0.91 J/m² behind: electron barrier 0.38 eV, hole barrier 1.03 eV, dipole −0.11 eV and work of separation 0.48 J/m², with a bare work function of 4.59 eV for Fe₃Al₂Si₄ and Si–S nearest across (its joined cell's furthest atom, of Si, moved 0.51 Å)", "in the same DFT with Fe₃Al₂Si₄ ending in Si, FeAl at 1.0 Å, FeSi₂ at 2.4 Å (the cut goes through a plane of Si₂, and leaves it partly filled, with Si), which ranks 1.12 J/m² behind: electron barrier 0.64 eV, hole barrier 0.77 eV, dipole −0.07 eV and work of separation 0.35 J/m², with a bare work function of 4.89 eV for Fe₃Al₂Si₄ and Si–S nearest across (its joined cell's furthest atom, of Si, moved 2.38 Å; less sure, for a rearranged joined cell and a rearranged bare slab)"], "bonding": "shortest distance across 2.13 Å (Fe–S, the film's atom first); contacts within 1.17 times their covalent radii and 0.7 Å of both atoms' shortest: Fe–S 4.6 per nm² at 2.13–2.29 Å, Al–S 4.6 per nm² at 2.32–2.54 Å", "structure": {"cell_A": [[-6.355, 0.0, 0.0], [-1.589, -13.759, 0.0], [0.0, 0.0, 50.4]], "symbols": "S Mo S S Mo S S Mo S S Mo S S Mo S S Mo S S Mo S S Mo S S Mo S S Mo S S Mo S S Mo S S Mo S S Mo S S Mo S S Mo S S Mo S S Mo S S Mo S S Mo S S Mo S S Mo S S Mo S S Mo S S Mo S S Mo S S Mo S S Mo S S Mo S S Mo S S Mo S S Mo S S Mo S S Mo S S Mo S S Mo S S Mo S S Mo S S Mo S S Mo S Si Si Al Fe Fe Si Si Fe Al Si Si Al Fe Fe Si Si Fe Al Si Si Al Fe Fe Si Si Fe Al Si Si Al Fe Fe Si Si Fe Al Si Si Al Fe Fe Si Si Fe Al Si Si Al Fe Fe Si Si Fe Al Si Si Al Fe Fe Si Si Fe Al Si Si Al Fe Fe Si Si Fe Al Si Si Al Fe Fe Si Si Fe Al Si Si Al Fe Fe Si Si Fe Al Si Si Al Fe Fe Si Si Fe Al Si Si Al Fe Fe Si Si Fe Al", "substrate_atoms": 120, "positions_from_the_learned_potential_A": [[-4.77, -10.08, 6.51], [-4.77, -8.25, 8.07], [-4.77, -10.08, 9.62], [-6.36, -11.01, 12.66], [-6.36, -9.17, 14.21], [-6.36, -11.01, 15.77], [-6.36, -9.17, 18.86], [-4.77, -10.09, 20.41], [-6.36, -9.17, 21.97], [-4.78, -10.1, 24.83], [-4.78, -8.27, 26.42], [-4.8, -10.08, 27.94], [-1.59, -10.08, 6.51], [-1.59, -8.25, 8.07], [-1.59, -10.08, 9.62], [-3.18, -11.01, 12.66], [-3.18, -9.17, 14.21], [-3.18, -11.01, 15.77], [-3.18, -9.17, 18.86], [-1.59, -10.09, 20.41], [-3.18, -9.17, 21.97], [-1.6, -10.08, 24.85], [-1.67, -8.27, 26.46], [-1.59, -10.11, 27.96], [-3.18, -7.33, 6.51], [-3.18, -5.5, 8.07], [-3.18, -7.33, 9.62], [-4.77, -8.26, 12.66], [-4.77, -6.42, 14.21], [-4.77, -8.26, 15.77], [-4.77, -6.42, 18.86], [-3.18, -7.34, 20.41], [-4.77, -6.42, 21.97], [-3.22, -7.29, 24.92], [-3.26, -5.58, 26.62], [-3.29, -7.49, 28.19], [-4.77, -4.58, 6.51], [-4.77, -2.74, 8.07], [-4.77, -4.58, 9.62], [-6.36, -5.5, 12.66], [-6.36, -3.67, 14.21], [-6.36, -5.5, 15.77], [-6.36, -3.67, 18.86], [-4.77, -4.59, 20.41], [-6.36, -3.67, 21.97], [-4.77, -4.57, 25.06], [-4.8, -2.77, 26.67], [-4.81, -4.65, 28.29], [-6.36, -7.33, 6.51], [-6.36, -5.5, 8.07], [-6.36, -7.33, 9.62], [-1.59, -8.26, 12.66], [-1.59, -6.42, 14.21], [-1.59, -8.26, 15.77], [-1.59, -6.42, 18.86], [-6.36, -7.34, 20.41], [-1.59, -6.42, 21.97], [-6.41, -7.29, 24.92], [-6.33, -5.52, 26.55], [-6.41, -7.45, 27.99], [-1.59, -4.58, 6.51], [-1.59, -2.74, 8.07], [-1.59, -4.58, 9.62], [-3.18, -5.5, 12.66], [-3.18, -3.67, 14.21], [-3.18, -5.5, 15.77], [-3.18, -3.67, 18.86], [-1.59, -4.59, 20.41], [-3.18, -3.67, 21.97], [-1.61, -4.58, 25.07], [-1.49, -2.74, 26.64], [-1.6, -4.69, 28.1], [-3.18, -1.83, 6.51], [-4.77, -13.75, 8.07], [-3.18, -1.82, 9.62], [-4.77, -2.75, 12.66], [-4.77, -0.92, 14.21], [-4.77, -2.75, 15.77], [-4.77, -0.92, 18.86], [-3.18, -1.83, 20.41], [-4.77, -0.92, 21.97], [-3.14, -1.87, 25.1], [-4.66, -13.71, 26.57], [-3.13, -1.82, 28.1], [-6.36, -1.83, 6.51], [-1.59, -13.75, 8.07], [-6.36, -1.82, 9.62], [-1.59, -2.75, 12.66], [-1.59, -0.92, 14.21], [-1.59, -2.75, 15.77], [-1.59, -0.92, 18.86], [-6.36, -1.83, 20.41], [-1.59, -0.92, 21.97], [-6.32, -1.86, 25.06], [-7.9, -13.75, 26.57], [-6.31, -1.71, 28.3], [-3.18, -12.83, 6.51], [-3.18, -11.0, 8.07], [-3.18, -12.83, 9.62], [-4.77, -13.76, 12.66], [-4.77, -11.92, 14.21], [-4.77, -13.76, 15.77], [-4.77, -11.92, 18.86], [-3.18, -12.84, 20.41], [-4.77, -11.92, 21.97], [-3.12, -12.89, 24.95], [-3.18, -11.0, 26.41], [-3.07, -12.68, 28.16], [-6.36, -12.83, 6.51], [-6.36, -11.0, 8.07], [-6.36, -12.83, 9.62], [-1.59, -13.76, 12.66], [-1.59, -11.92, 14.21], [-7.94, -13.76, 15.77], [-1.59, -11.92, 18.86], [-6.36, -12.84, 20.41], [-1.59, -11.92, 21.97], [-6.29, -12.91, 24.96], [-6.35, -11.01, 26.41], [-6.26, -12.75, 28.05], [-5.53, -2.96, 43.88], [-3.05, -4.13, 43.89], [-2.15, -1.93, 43.04], [-4.94, -4.68, 42.68], [-2.61, -3.99, 41.49], [-4.44, -2.67, 41.48], [-0.41, -3.28, 41.52], [-4.95, -4.71, 40.25], [-2.18, -1.93, 40.11], [-2.99, -4.1, 39.13], [-5.21, -2.89, 38.89], [-6.01, -5.07, 37.92], [-3.26, -2.28, 37.77], [-5.59, -3.01, 36.52], [-3.72, -4.29, 36.52], [-1.43, -3.72, 36.53], [-3.27, -2.28, 35.32], [-6.0, -5.07, 35.12], [-5.21, -2.88, 34.16], [-3.0, -4.1, 33.93], [-2.18, -1.93, 33.0], [-4.95, -4.7, 32.83], [-2.63, -3.94, 31.67], [-4.54, -2.69, 31.3], [-0.44, -3.32, 31.4], [-4.93, -4.79, 30.4], [-2.3, -1.94, 30.25], [-4.34, -6.4, 43.88], [-1.86, -7.57, 43.89], [-0.96, -5.37, 43.04], [-3.75, -8.12, 42.68], [-1.42, -7.43, 41.49], [-3.25, -6.11, 41.48], [-5.58, -6.72, 41.52], [-3.76, -8.15, 40.25], [-0.99, -5.37, 40.11], [-1.8, -7.54, 39.13], [-4.02, -6.33, 38.89], [-4.82, -8.51, 37.92], [-2.07, -5.72, 37.77], [-4.4, -6.45, 36.52], [-2.53, -7.73, 36.52], [-6.59, -7.16, 36.53], [-2.06, -5.74, 35.3], [-4.79, -8.51, 35.14], [-4.01, -6.34, 34.14], [-1.77, -7.56, 33.9], [-0.98, -5.37, 32.95], [-3.71, -8.15, 32.79], [-1.32, -7.55, 31.64], [-3.14, -6.09, 31.43], [-5.47, -6.75, 31.54], [-3.68, -7.95, 30.31], [-0.95, -5.52, 30.21], [-3.15, -9.84, 43.88], [-7.03, -11.01, 43.89], [-6.12, -8.81, 43.04], [-2.56, -11.56, 42.68], [-6.58, -10.87, 41.49], [-2.06, -9.55, 41.48], [-4.38, -10.16, 41.52], [-2.57, -11.59, 40.25], [-6.16, -8.81, 40.11], [-6.96, -10.98, 39.13], [-2.83, -9.77, 38.89], [-3.63, -11.95, 37.92], [-7.23, -9.16, 37.77], [-3.21, -9.89, 36.52], [-1.33, -11.17, 36.52], [-5.4, -10.6, 36.53], [-7.22, -9.18, 35.31], [-3.65, -11.93, 35.1], [-2.81, -9.76, 34.14], [-7.01, -10.96, 33.86], [-6.08, -8.81, 32.98], [-2.6, -11.56, 32.75], [-6.63, -10.74, 31.57], [-2.16, -9.59, 30.95], [-4.37, -10.14, 31.42], [-2.65, -11.88, 30.23], [-6.05, -8.73, 30.07], [-1.96, -13.28, 43.88], [-4.25, -0.69, 43.89], [-4.93, -12.25, 43.04], [-6.13, -1.24, 42.68], [-3.8, -0.55, 41.49], [-7.22, -12.99, 41.48], [-3.19, -13.6, 41.52], [-6.14, -1.27, 40.25], [-4.96, -12.25, 40.11], [-4.18, -0.66, 39.13], [-1.63, -13.21, 38.89], [-0.85, -1.63, 37.92], [-6.04, -12.6, 37.77], [-2.02, -13.33, 36.52], [-4.91, -0.85, 36.52], [-2.62, -0.28, 36.53], [-6.07, -12.57, 35.29], [-0.83, -1.62, 35.14], [-1.67, -13.19, 34.13], [-4.2, -0.65, 33.93], [-5.0, -12.22, 32.93], [-6.16, -1.26, 32.83], [-3.84, -0.58, 31.68], [-7.27, -12.97, 31.45], [-3.24, -13.64, 31.53], [-6.28, -1.28, 30.4], [-5.16, -12.34, 30.19]], "relaxed_positions_A": [[-4.77, -10.08, 6.51], [-4.77, -8.25, 8.07], [-4.77, -10.08, 9.62], [-6.36, -11.01, 12.66], [-6.36, -9.17, 14.21], [-6.36, -11.01, 15.77], [-6.36, -9.17, 18.86], [-4.77, -10.09, 20.41], [-6.36, -9.17, 21.97], [-4.75, -10.11, 24.89], [-4.79, -8.29, 26.45], [-4.77, -10.06, 28.01], [-1.59, -10.08, 6.51], [-1.59, -8.25, 8.07], [-1.59, -10.08, 9.62], [-3.18, -11.01, 12.66], [-3.18, -9.17, 14.21], [-3.18, -11.01, 15.77], [-3.18, -9.17, 18.86], [-1.59, -10.09, 20.41], [-3.18, -9.17, 21.97], [-1.58, -10.09, 24.92], [-1.62, -8.27, 26.51], [-1.56, -10.09, 28.04], [-3.18, -7.33, 6.51], [-3.18, -5.5, 8.07], [-3.18, -7.33, 9.62], [-4.77, -8.26, 12.66], [-4.77, -6.42, 14.21], [-4.77, -8.26, 15.77], [-4.77, -6.42, 18.86], [-3.18, -7.34, 20.41], [-4.77, -6.42, 21.97], [-3.19, -7.29, 25.0], [-3.21, -5.55, 26.67], [-3.3, -7.49, 28.22], [-4.77, -4.58, 6.51], [-4.77, -2.74, 8.07], [-4.77, -4.58, 9.62], [-6.36, -5.5, 12.66], [-6.36, -3.67, 14.21], [-6.36, -5.5, 15.77], [-6.36, -3.67, 18.86], [-4.77, -4.59, 20.41], [-6.36, -3.67, 21.97], [-4.75, -4.56, 25.13], [-4.74, -2.76, 26.72], [-4.82, -4.65, 28.33], [-6.36, -7.33, 6.51], [-6.36, -5.5, 8.07], [-6.36, -7.33, 9.62], [-1.59, -8.26, 12.66], [-1.59, -6.42, 14.21], [-1.59, -8.26, 15.77], [-1.59, -6.42, 18.86], [-6.36, -7.34, 20.41], [-1.59, -6.42, 21.97], [-6.39, -7.31, 24.96], [-6.34, -5.53, 26.59], [-6.37, -7.45, 28.05], [-1.59, -4.58, 6.51], [-1.59, -2.74, 8.07], [-1.59, -4.58, 9.62], [-3.18, -5.5, 12.66], [-3.18, -3.67, 14.21], [-3.18, -5.5, 15.77], [-3.18, -3.67, 18.86], [-1.59, -4.59, 20.41], [-3.18, -3.67, 21.97], [-1.6, -4.58, 25.11], [-1.51, -2.75, 26.69], [-1.57, -4.69, 28.16], [-3.18, -1.83, 6.51], [-4.77, -13.75, 8.07], [-3.18, -1.82, 9.62], [-4.77, -2.75, 12.66], [-4.77, -0.92, 14.21], [-4.77, -2.75, 15.77], [-4.77, -0.92, 18.86], [-3.18, -1.83, 20.41], [-4.77, -0.92, 21.97], [-3.12, -1.86, 25.15], [-4.65, -13.72, 26.64], [-3.1, -1.82, 28.18], [-6.36, -1.83, 6.51], [-1.59, -13.75, 8.07], [-6.36, -1.82, 9.62], [-1.59, -2.75, 12.66], [-1.59, -0.92, 14.21], [-1.59, -2.75, 15.77], [-1.59, -0.92, 18.86], [-6.36, -1.83, 20.41], [-1.59, -0.92, 21.97], [-6.29, -1.85, 25.14], [-7.87, -13.74, 26.63], [-6.3, -1.74, 28.35], [-3.18, -12.83, 6.51], [-3.18, -11.0, 8.07], [-3.18, -12.83, 9.62], [-4.77, -13.76, 12.66], [-4.77, -11.92, 14.21], [-4.77, -13.76, 15.77], [-4.77, -11.92, 18.86], [-3.18, -12.84, 20.41], [-4.77, -11.92, 21.97], [-3.1, -12.89, 25.04], [-3.15, -10.99, 26.49], [-3.05, -12.67, 28.24], [-6.36, -12.83, 6.51], [-6.36, -11.0, 8.07], [-6.36, -12.83, 9.62], [-1.59, -13.76, 12.66], [-1.59, -11.92, 14.21], [-7.94, -13.76, 15.77], [-1.59, -11.92, 18.86], [-6.36, -12.84, 20.41], [-1.59, -11.92, 21.97], [-6.27, -12.91, 25.04], [-6.32, -11.0, 26.47], [-6.25, -12.75, 28.11], [-5.53, -2.96, 43.99], [-3.05, -4.13, 43.99], [-2.15, -1.93, 43.15], [-4.94, -4.68, 42.78], [-2.61, -3.99, 41.59], [-4.44, -2.67, 41.58], [-0.41, -3.28, 41.62], [-4.95, -4.71, 40.36], [-2.18, -1.93, 40.22], [-2.99, -4.1, 39.24], [-5.2, -2.89, 39.0], [-6.01, -5.06, 38.03], [-3.25, -2.28, 37.87], [-5.59, -3.0, 36.63], [-3.71, -4.29, 36.63], [-1.43, -3.72, 36.63], [-3.28, -2.27, 35.42], [-6.0, -5.06, 35.21], [-5.2, -2.87, 34.24], [-3.01, -4.1, 34.01], [-2.21, -1.91, 33.08], [-4.95, -4.71, 32.91], [-2.65, -3.96, 31.76], [-4.56, -2.68, 31.43], [-0.48, -3.31, 31.54], [-4.97, -4.75, 30.46], [-2.32, -2.0, 30.35], [-4.33, -6.4, 43.99], [-1.86, -7.57, 43.99], [-0.95, -5.37, 43.15], [-3.75, -8.11, 42.78], [-1.42, -7.43, 41.59], [-3.25, -6.11, 41.58], [-5.57, -6.72, 41.62], [-3.75, -8.15, 40.36], [-0.99, -5.37, 40.22], [-1.8, -7.54, 39.24], [-4.01, -6.33, 39.0], [-4.82, -8.5, 38.03], [-2.06, -5.72, 37.87], [-4.4, -6.44, 36.63], [-2.52, -7.73, 36.63], [-6.59, -7.16, 36.63], [-2.07, -5.73, 35.41], [-4.81, -8.5, 35.21], [-3.99, -6.33, 34.22], [-1.79, -7.55, 33.98], [-1.0, -5.37, 33.05], [-3.73, -8.16, 32.87], [-1.38, -7.48, 31.72], [-3.23, -6.1, 31.49], [-5.55, -6.74, 31.54], [-3.73, -8.03, 30.38], [-1.02, -5.43, 30.33], [-3.14, -9.84, 43.99], [-7.02, -11.01, 43.99], [-6.12, -8.81, 43.15], [-2.55, -11.55, 42.78], [-6.58, -10.87, 41.59], [-2.05, -9.55, 41.58], [-4.38, -10.16, 41.62], [-2.56, -11.59, 40.36], [-6.15, -8.81, 40.22], [-6.96, -10.98, 39.24], [-2.82, -9.77, 39.0], [-3.62, -11.94, 38.03], [-7.23, -9.16, 37.87], [-3.21, -9.88, 36.63], [-1.33, -11.17, 36.63], [-5.4, -10.6, 36.63], [-7.23, -9.17, 35.41], [-3.65, -11.93, 35.2], [-2.8, -9.76, 34.23], [-7.01, -10.97, 33.94], [-6.12, -8.81, 33.03], [-2.61, -11.56, 32.83], [-6.64, -10.81, 31.66], [-2.16, -9.58, 31.27], [-4.42, -10.19, 31.43], [-2.78, -11.75, 30.32], [-6.16, -8.78, 30.21], [-1.95, -13.28, 43.99], [-4.24, -0.69, 43.99], [-4.93, -12.25, 43.15], [-6.13, -1.24, 42.78], [-3.8, -0.55, 41.59], [-7.22, -12.99, 41.58], [-3.19, -13.6, 41.62], [-6.14, -1.27, 40.36], [-4.96, -12.25, 40.22], [-4.18, -0.66, 39.24], [-1.63, -13.21, 39.0], [-0.84, -1.62, 38.03], [-6.03, -12.6, 37.87], [-2.02, -13.32, 36.63], [-4.9, -0.85, 36.63], [-2.62, -0.28, 36.63], [-6.07, -12.58, 35.4], [-0.84, -1.62, 35.22], [-1.64, -13.18, 34.22], [-4.22, -0.65, 34.0], [-5.0, -12.22, 33.02], [-6.17, -1.26, 32.91], [-3.87, -0.56, 31.75], [-7.34, -12.99, 31.48], [-3.29, -13.65, 31.53], [-6.3, -1.32, 30.44], [-5.2, -12.36, 30.28]], "largest_force_eV_per_A": 0.051}, "run_times": ["structure search with the learned potential PET-MAD and D3 (228 atoms): 617 s on 16 vCPUs (AMD EPYC).", "r²SCAN+rVV10 potentials and edges of a bulk crystal in our DFT code (3 atoms): 9 s on 16 vCPUs (AMD EPYC).", "HSE06 band edges of a bulk crystal in our DFT code (3 atoms): 17 s on 16 vCPUs (AMD EPYC).", "r²SCAN+rVV10 relaxation of a slab in our DFT code, 7 runs (108 to 228 atoms): 96 to 2,354 s each on 16 vCPUs (Intel Xeon).", "r²SCAN+rVV10 single point of a slab in our DFT code, 7 runs (108 to 228 atoms): 93 to 1,094 s each on 16 vCPUs (Intel Xeon)."]}